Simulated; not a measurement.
{"formula": "Sc3PtZn3Si2", "space_group": "P-62m", "property": "Bader charges", "method": {"name": "r²SCAN, with Bader's analysis of the density", "program": "our DFT code", "known_error": "In our tests on over 100 crystals, our DFT code's and VASP's mean charges of an element differed by 0.01 e in the median, and by about 0.3 e at most, in perchlorates, where our DFT code's match a calculation with all the electrons."}, "notes": ["A Bader charge is not an oxidation state: in a salt it's usually smaller, and in an alloy it also counts how the atoms share the space.", "Our own script averages the atoms' charges, and gives any maximum of the density on a bond between two like atoms of a non-metal or metalloid to those atoms.", "Electrons between the atoms, as in an electride, count as an atom's unless the density has a maximum there.", "The values leave out spin–orbit coupling."], "values": {"mean_charges_e": {"Sc": 1.57, "Pt": -1.74, "Zn": 0.01, "Si": -1.5}, "mean_basin_volumes_Å3": {"Sc": 11.3, "Pt": 24.9, "Zn": 14.8, "Si": 24.1}}, "structure": {"cell": {"a": 6.561, "c": 4.056}, "sites": [["Sc", "3f", 0.4181, 0, 0], ["Pt", "1a", 0, 0, 0], ["Zn", "3g", 0.752, 0, 0.5], ["Si", "2d", "1/3", "2/3", 0.5]], "relaxed_in": "r²SCAN", "starting_structure": "a guess, made by putting other elements into another crystal's structure, and relaxing or resizing it with learned potentials"}, "ground_state": {"method": "r²SCAN", "program": "our DFT code", "energy_above_hull_meV_per_atom": 0, "magnetic_order": "none"}, "run_times": {"this_property": ["Our DFT code, r²SCAN single point with Bader charges (9 atoms, 768 k-points): 27 s on 4 vCPUs (AMD EPYC)."]}}